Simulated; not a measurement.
{"property": "ideal tensile strength", "host": "MgO", "host_structure": "rock-salt", "load": "tension along [1 0 0]", "series": ["Ideal strengths of rock-salt MgO", "The ideal strength of rock-salt crystals in tension along [1 0 0]"], "definition": "The crystal is stretched along [1 0 0], which is z, with its atoms and the other five stresses relaxed. The x axis is along [0 1 0]. The ideal strength is the first peak of the true stress against the engineering strain, along a path that keeps the cell's periodicity and the symmetry that the load leaves. It is an upper bound for a crystal with no defects, and real ones usually fail far below it.", "method": "r²SCAN, PBEsol and RPBE each relaxed the crystal and followed its own path, in VASP 6.6.1 (a patched build), in a cell of 2 atoms with 1,000 k-points and Gaussian smearing of 0.07 eV. All values are from plane waves to 600 eV and the PAW datasets Mg and O_GW_new. Stresses were corrected for the basis's Pulay stress. An optimiser of ours relaxed whatever the load's symmetry leaves free, until what was left should change the stress by about 1% or 0.02 GPa, though a point, even the peak, can be some 6% high where the crystal is about to give way. The highest point was then nudged, within that symmetry, and relaxed again more tightly. A fall of under 2% or 0.03 GPa isn't counted as a peak. The peak is the highest calculated point, so its strain can be off by half a step, and its stress can be about 2% low. HSE06 is a single point at r²SCAN's peak, on 343 k-points. Its stress is the slope of its energy along that path, with r²SCAN's change to the finer mesh added, so it only estimates its own peak. The runs had no spin. r²SCAN's path was tested near its highest stress, and further back if it was unstable there. The test took the phonons by finite displacements (Phonopy), at the 16 wavevectors of a supercell of 32 atoms with 27 k-points, and long waves in every direction from the elastic constants under that stress. It misses instabilities at other wavevectors, and any that has healed by that strain. Wavevectors are in the conventional cell's reciprocal vectors. A long wave's stiffness isn't given where a phonon at Γ is imaginary. Gaps are those on the k-mesh. There is no spin–orbit coupling, zero-point motion or temperature.", "known_errors": "On the cases calculated so far, the main method missed its check against published measurements, most of them taken from abstracts or at second hand: the limit in tension should be at least the strength of the best whiskers, nanowires and sheets, and was 2.4 times that at the median of 31 axes. But it was over 10% below in 5, mostly fcc metals along [1 1 0], whose measurements are themselves doubtful. Over all, the order was right in 84% of the pairs whose measurements differ by over 30%. In a sample of cases, a finer k-mesh with less smearing moved most peaks by under 1%, but several metals' by up to 7%. Where a curve pauses, the mesh can also decide whether that pause counts as the first peak, and so change the value severalfold. Single points in a second code, our DFT code, on the same structures gave most peak stresses within 2%, and all over 1 GPa within 6%. Where PBEsol's peak was estimated in the same way as HSE06's, as a test, it missed that functional's own by 1% at the median, but by over 10% in a few cases.", "peak_stress_GPa": {"r2SCAN": 17.1, "PBEsol": 16.0, "RPBE": 12.3, "HSE06": 16.3}, "agreement": "The methods span 4.8 GPa, or 31% of their mean size.", "strain_at_the_peak_percent": {"r2SCAN": 17.5, "PBEsol": 17.5, "RPBE": 17.5}, "how_the_path_ends": {"r2SCAN, PBEsol and RPBE": "The stress passes through a smooth peak."}, "earlier_instability": "In r²SCAN the path becomes unstable at about 9.9% strain and 15.0 GPa, which is 88% of its highest stress, by a soft phonon at Γ. Beyond that the crystal would leave this path. It may fail there, or turn into a less symmetric form that carries more, which wasn't followed.", "peak_stress_over_modulus_under_this_load_r2SCAN": 0.062, "unstrained_crystal": {"space_group": "Fm-3m (225)", "conventional_cell_to_which_the_indices_refer": {"r2SCAN": {"a_ang": 4.195}, "PBEsol": {"a_ang": 4.211}, "RPBE": {"a_ang": 4.29}}, "modulus_under_this_load_from_the_elastic_constants_r2SCAN_GPa": 274, "the_same_from_a_parabola_through_the_path's_first_three_points_r2SCAN_GPa": 273, "structure_r2SCAN": {"cell_ang": [[2.098, 2.098, 0.0], [0.0, 2.098, 2.098], [2.098, 0.0, 2.098]], "atoms_ang": ["Mg 0.000 0.000 0.000", "O 2.098 2.098 2.098"]}}, "path_r2SCAN": {"columns": ["strain_percent", "stress_GPa", "energy_meV_per_atom", "volume_change_percent", "strain_along_x_percent", "strain_along_y_percent", "the_Mg–O_bond_that_stretches_most_ang", "gap_eV"], "rows": ["0.0 | 0.0 | 0.0 | 0.0 | 0.0 | 0.0 | 2.098 | 5.73", "1.0 | 2.58 | 0.8 | 0.5 | -0.2 | -0.2 | 2.119 | 5.66", "2.5 | 5.88 | 4.4 | 1.4 | -0.5 | -0.5 | 2.15 | 5.54", "5.0 | 10.1 | 16.0 | 2.8 | -1.0 | -1.0 | 2.202 | 5.35", "7.5 | 13.1 | 32.4 | 4.3 | -1.5 | -1.5 | 2.255 | 5.16", "10.0 | 15.0 | 52.1 | 5.9 | -1.9 | -1.9 | 2.307 | 4.98", "12.5 | 16.2 | 73.7 | 7.5 | -2.2 | -2.2 | 2.36 | 4.81", "15.0 | 16.9 | 96.5 | 9.2 | -2.5 | -2.5 | 2.412 | 4.64", "17.5 | 17.1 | 119.7 | 10.9 | -2.8 | -2.8 | 2.465 | 4.5", "20.0 | 17.0 | 142.8 | 12.6 | -3.1 | -3.1 | 2.517 | 4.37", "22.5 | 16.6 | 165.5 | 14.4 | -3.4 | -3.4 | 2.57 | 4.25"]}, "tests_of_stability_r2SCAN": {"columns": ["strain_percent", "lowest_phonon"], "rows": ["10.0 | 0.91i THz at Γ", "12.5 | 3.93i THz at Γ", "15.0 | 4.96i THz at Γ"]}, "path_PBEsol_strain_percent_and_stress_GPa": "0.0 0.0; 1.0 2.4; 2.5 5.47; 5.0 9.41; 7.5 12.2; 10.0 14.0; 12.5 15.2; 15.0 15.8; 17.5 16.0; 20.0 16.0; 22.5 15.7", "path_RPBE_strain_percent_and_stress_GPa": "0.0 0.01; 1.0 1.9; 2.5 4.32; 5.0 7.4; 7.5 9.53; 10.0 10.9; 12.5 11.8; 15.0 12.2; 17.5 12.3; 20.0 12.1; 22.5 11.8", "at_the_highest_stress_r2SCAN": {"space_group": "I4/mmm (139)", "stresses_xx_yy_zz_yz_xz_xy_GPa_tension_positive": [0.0, 0.0, 17.1, 0.0, 0.0, 0.0], "bonds_in_the_cell_with_their_lengths_unstrained_and_here_ang": ["2 Mg–O: 2.10 to 2.46", "4 Mg–O: 2.10 to 2.04"], "structure": {"cell_ang": [[2.038, 2.038, 0.0], [0.0, 2.038, 2.465], [2.038, 0.0, 2.465]], "atoms_ang": ["Mg 0.000 0.000 0.000", "O 2.038 2.038 2.465"]}}, "gaps_there_on_HSE06's_mesh_eV": {"HSE06": 5.25, "r2SCAN": 4.5}, "run_times": ["r²SCAN relaxation of the crystal, in VASP (2 atoms): 50 s on 16 vCPUs (AMD EPYC).", "r²SCAN relaxations along the path, in VASP (2 atoms): 147 s on 16 vCPUs (Intel Xeon).", "HSE06 single point at the peak, in VASP (2 atoms): 111 s on 32 vCPUs (AMD EPYC).", "r²SCAN single point at the peak, in VASP (2 atoms): 11 s on 16 vCPUs (AMD EPYC).", "r²SCAN phonons and stiffness of the unstrained crystal, in VASP (32 atoms): 373 s on 32 vCPUs (AMD EPYC).", "r²SCAN phonons and stiffness of the strained crystal, in VASP, 3 runs (32 atoms): 171 to 185 s each on 32 vCPUs (AMD EPYC, Intel Xeon).", "PBEsol relaxation of the crystal, in VASP (2 atoms): 9 s on 16 vCPUs (AMD EPYC).", "PBEsol relaxations along the path, in VASP (2 atoms): 54 s on 16 vCPUs (AMD EPYC).", "RPBE relaxation of the crystal, in VASP (2 atoms): 10 s on 16 vCPUs (AMD EPYC).", "RPBE relaxations along the path, in VASP (2 atoms): 59 s on 16 vCPUs (AMD EPYC)."]}